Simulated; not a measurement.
{"series": "Wet etching by HF with H₃O⁺, with 3 further water molecules: Ge–GeH₃, with OH or GeH₃ on the centre", "what_changes": "the number of GeH₃ groups on the centre", "about": "These values are gathered from the members' own records, and the series may have further members that aren't given here. A pair of members is compared in the methods that have both. The methods disagree on it if two put it in opposite orders, each by more than any stated margin, and it's otherwise too close to tell if one is within that margin. Signs are counted likewise. A percentage is null where the mean size is within the margin. Agreement between methods doesn't show that they're right.", "quantities": [{"quantity": "the free-energy barrier at 25 °C, in kJ/mol, as the largest rise from the separate reactants, their complex or an intermediate", "methods_and_checks": ["Each cluster is a free molecule, whose name gives the bond that breaks after a dash, or as atoms 1 and 2 of its SMILES, and one step's rate isn't a film's etch rate. The functionals' values are def2-TZVPD single points by PySCF 2.15.1, in SMD water unless another continuum is named, on B3LYP-D4's structures, which a learned potential proposed, and with B3LYP-D4's vibrations. Any CCSD(T) is Psi4 1.11's DLPNO, with MP2's correction to the basis limit and ωB97M-V's solvation. The separate reactants are the cluster alone, and the etchant with its waters, each at 1 mol/L but for water, which is pure. Every method's barrier is along the path whose top is the lowest found by ωB97M-V, though it may start from a minimum beside that path, and every method's highest free energy is on that same path, which needn't be the lowest by the other methods. These calculations missed their check against measurements. ωB97M-V's barriers are 13 kJ/mol (17%) off on average for molecules in water, and order 49 of 53 clearly different pairs rightly, but its differences are about as far off as the measured ones are large. Against films' etch rates it's 27 kJ/mol (30%) off for Si, Ge and their compounds, and 44 (54%) too low for metals' oxides. It orders only 24 of 35 clear pairs of films rightly, and wrongly makes nitride faster than silica in dilute HF, and Ge slower than Si in H₂O₂.", "The etchant's parts start together, and the cost of bringing them together from a dilute bath is left out."], "members": [{"member": "Ge(OH)₃–GeH₃", "note": "Associative. Its zero leaves out the coming together of HF and H₃O⁺ from a dilute bath, whose free energy is +21 kJ/mol by ωB97M-V at 1 mol/L, from three waters round each.", "ωB97M-V": 175.8, "PBE0-D3(BJ)": 174.2, "r²SCAN-D4": 170.8, "LC-ωPBE-D3(BJ)": 195.3, "ωB97M-V in C-PCM": 206.3}, {"member": "Ge(GeH₃)(OH)₂–GeH₃", "note": "Associative. Its zero leaves out the coming together of HF and H₃O⁺ from a dilute bath, whose free energy is +21 kJ/mol by ωB97M-V at 1 mol/L, from three waters round each.", "ωB97M-V": 144.9, "PBE0-D3(BJ)": 144.3, "r²SCAN-D4": 138.9, "LC-ωPBE-D3(BJ)": 163.6, "ωB97M-V in C-PCM": 167.2}, {"member": "Ge(GeH₃)₂(OH)–GeH₃", "note": "Associative. Its zero leaves out the coming together of HF and H₃O⁺ from a dilute bath, whose free energy is +21 kJ/mol by ωB97M-V at 1 mol/L, from three waters round each. Its record lists a doubt.", "ωB97M-V": 147.0, "PBE0-D3(BJ)": 150.4, "r²SCAN-D4": 150.4, "LC-ωPBE-D3(BJ)": 167.5, "ωB97M-V in C-PCM": 169.9}, {"member": "Ge(GeH₃)₃–GeH₃", "note": "Dissociative. Its zero leaves out the coming together of HF and H₃O⁺ from a dilute bath, whose free energy is +21 kJ/mol by ωB97M-V at 1 mol/L, from three waters round each.", "ωB97M-V": 172.7, "PBE0-D3(BJ)": 169.4, "r²SCAN-D4": 163.6, "LC-ωPBE-D3(BJ)": 174.5, "ωB97M-V in C-PCM": 206.0}], "agreement": {"margin": 4.0, "all methods": {"on_each_member's_sign": {"agree": 4, "disagree": 0}, "on_each_pair's_order": {"agree": 4, "disagree": 0, "too_close_to_tell": 2}}, "PBE0-D3(BJ) against ωB97M-V": {"on_each_member's_sign": {"agree": 4, "disagree": 0}, "on_each_pair's_order": {"agree": 4, "disagree": 0, "too_close_to_tell": 2}, "mean_difference": -0.525, "mean_absolute_difference_as_percent_of_the_mean_size": 1.4, "mean_absolute_difference_in_changes_between_members_as_percent_of_their_mean_size": 17.8}, "r²SCAN-D4 against ωB97M-V": {"on_each_member's_sign": {"agree": 4, "disagree": 0}, "on_each_pair's_order": {"agree": 4, "disagree": 0, "too_close_to_tell": 2}, "mean_difference": -4.17, "mean_absolute_difference_as_percent_of_the_mean_size": 3.7, "mean_absolute_difference_in_changes_between_members_as_percent_of_their_mean_size": 32.5}, "LC-ωPBE-D3(BJ) against ωB97M-V": {"on_each_member's_sign": {"agree": 4, "disagree": 0}, "on_each_pair's_order": {"agree": 4, "disagree": 0, "too_close_to_tell": 2}, "mean_difference": 15.1, "mean_absolute_difference_as_percent_of_the_mean_size": 9.4, "mean_absolute_difference_in_changes_between_members_as_percent_of_their_mean_size": 48.1}, "ωB97M-V in C-PCM against ωB97M-V": {"on_each_member's_sign": {"agree": 4, "disagree": 0}, "on_each_pair's_order": {"agree": 4, "disagree": 0, "too_close_to_tell": 2}, "mean_difference": 27.2, "mean_absolute_difference_as_percent_of_the_mean_size": 17.0, "mean_absolute_difference_in_changes_between_members_as_percent_of_their_mean_size": 34.3}}}, {"quantity": "the path's highest free energy above the separate reactants at 25 °C, in kJ/mol", "methods_and_checks": ["Each cluster is a free molecule, whose name gives the bond that breaks after a dash, or as atoms 1 and 2 of its SMILES, and one step's rate isn't a film's etch rate. The functionals' values are def2-TZVPD single points by PySCF 2.15.1, in SMD water unless another continuum is named, on B3LYP-D4's structures, which a learned potential proposed, and with B3LYP-D4's vibrations. Any CCSD(T) is Psi4 1.11's DLPNO, with MP2's correction to the basis limit and ωB97M-V's solvation. The separate reactants are the cluster alone, and the etchant with its waters, each at 1 mol/L but for water, which is pure. Every method's barrier is along the path whose top is the lowest found by ωB97M-V, though it may start from a minimum beside that path, and every method's highest free energy is on that same path, which needn't be the lowest by the other methods. These calculations missed their check against measurements. ωB97M-V's barriers are 13 kJ/mol (17%) off on average for molecules in water, and order 49 of 53 clearly different pairs rightly, but its differences are about as far off as the measured ones are large. Against films' etch rates it's 27 kJ/mol (30%) off for Si, Ge and their compounds, and 44 (54%) too low for metals' oxides. It orders only 24 of 35 clear pairs of films rightly, and wrongly makes nitride faster than silica in dilute HF, and Ge slower than Si in H₂O₂.", "The etchant's parts start together, and the cost of bringing them together from a dilute bath is left out."], "members": [{"member": "Ge(OH)₃–GeH₃", "ωB97M-V": 175.8, "PBE0-D3(BJ)": 174.2, "r²SCAN-D4": 170.8, "LC-ωPBE-D3(BJ)": 195.3, "ωB97M-V in C-PCM": 206.3}, {"member": "Ge(GeH₃)(OH)₂–GeH₃", "ωB97M-V": 140.1, "PBE0-D3(BJ)": 142.6, "r²SCAN-D4": 138.9, "LC-ωPBE-D3(BJ)": 163.6, "ωB97M-V in C-PCM": 162.1}, {"member": "Ge(GeH₃)₂(OH)–GeH₃", "ωB97M-V": 145.1, "PBE0-D3(BJ)": 150.4, "r²SCAN-D4": 150.4, "LC-ωPBE-D3(BJ)": 167.5, "ωB97M-V in C-PCM": 169.9}, {"member": "Ge(GeH₃)₃–GeH₃", "ωB97M-V": 172.7, "PBE0-D3(BJ)": 169.4, "r²SCAN-D4": 163.6, "LC-ωPBE-D3(BJ)": 174.5, "ωB97M-V in C-PCM": 206.0}], "agreement": {"margin": 4.0, "all methods": {"on_each_member's_sign": {"agree": 4, "disagree": 0}, "on_each_pair's_order": {"agree": 4, "disagree": 0, "too_close_to_tell": 2}}, "PBE0-D3(BJ) against ωB97M-V": {"on_each_member's_sign": {"agree": 4, "disagree": 0}, "on_each_pair's_order": {"agree": 5, "disagree": 0, "too_close_to_tell": 1}, "mean_difference": 0.725, "mean_absolute_difference_as_percent_of_the_mean_size": 2.0, "mean_absolute_difference_in_changes_between_members_as_percent_of_their_mean_size": 22.2}, "r²SCAN-D4 against ωB97M-V": {"on_each_member's_sign": {"agree": 4, "disagree": 0}, "on_each_pair's_order": {"agree": 5, "disagree": 0, "too_close_to_tell": 1}, "mean_difference": -2.5, "mean_absolute_difference_as_percent_of_the_mean_size": 3.3, "mean_absolute_difference_in_changes_between_members_as_percent_of_their_mean_size": 34.9}, "LC-ωPBE-D3(BJ) against ωB97M-V": {"on_each_member's_sign": {"agree": 4, "disagree": 0}, "on_each_pair's_order": {"agree": 4, "disagree": 0, "too_close_to_tell": 2}, "mean_difference": 16.8, "mean_absolute_difference_as_percent_of_the_mean_size": 10.6, "mean_absolute_difference_in_changes_between_members_as_percent_of_their_mean_size": 50.5}, "ωB97M-V in C-PCM against ωB97M-V": {"on_each_member's_sign": {"agree": 4, "disagree": 0}, "on_each_pair's_order": {"agree": 5, "disagree": 0, "too_close_to_tell": 1}, "mean_difference": 27.7, "mean_absolute_difference_as_percent_of_the_mean_size": 17.5, "mean_absolute_difference_in_changes_between_members_as_percent_of_their_mean_size": 29.4}}}]}